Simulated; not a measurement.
{"series": "The 180° wall on (010), with the tetragonal pattern reversed and the polar layers in register, which is locally Pbca, moving so that the threefold oxygens pass through the cations' plane, into the next tetrahedron along c, in HfO₂, a bulk crystal strained across its polar axis, by −2% in both directions, with c relaxed, as in a film, with a defect at (0, 0, 0) of the non-polar parent's cell, in a supercell of 168 sites", "what_changes": "the defect", "about": "These values are gathered from the members' own records, and the series may have further members that aren't given here. A pair of members is compared in the methods that have both. The methods disagree on it if two put it in opposite orders, each by more than any stated margin, and it's otherwise too close to tell if one is within that margin. Signs are counted likewise. A percentage is null where the mean size is within the margin. Agreement between methods doesn't show that they're right.", "quantities": [{"quantity": "the defect's binding energy to the wall, in eV", "methods_and_checks": ["Plane-wave PAW DFT at 0 K in the DFT code. The structures are r²SCAN+rVV10's, and the other methods are single points on those, scaled to their own lattices. No measured binding energy was found. In cells of 1.5 to 2.25 times the area, those of 54 cases in wurtzites changed on average by 7% of their mean size (one more took another form), three in PbTiO₃ by 27% and nine in HfO₂ by 23%."], "members": [{"member": "Al in place of Hf, with a charge of −1", "r²SCAN+rVV10": 0.019, "r²SCAN": 0.02, "PBEsol": 0.018, "LDA": 0.017, "HSE06": 0.021}, {"member": "La in place of Hf, with a charge of −1", "r²SCAN+rVV10": 0.07, "r²SCAN": 0.066, "PBEsol": 0.062, "LDA": 0.067, "HSE06": 0.064}, {"member": "Si in place of Hf, neutral", "r²SCAN+rVV10": 0.015, "r²SCAN": 0.015, "PBEsol": 0.015, "LDA": 0.016, "HSE06": 0.015}, {"member": "Y in place of Hf, with a charge of −1", "r²SCAN+rVV10": 0.034, "r²SCAN": 0.035, "PBEsol": 0.033, "LDA": 0.033, "HSE06": 0.036}, {"member": "Zr in place of Hf, neutral", "r²SCAN+rVV10": 0.002, "r²SCAN": 0.002, "PBEsol": 0.001, "LDA": 0.001, "HSE06": 0.001}], "agreement": {"margin": 0.02, "all methods": {"on_each_member's_sign": {"agree": 2, "disagree": 0, "too_close_to_tell": 3}, "on_each_pair's_order": {"agree": 5, "disagree": 0, "too_close_to_tell": 5}}, "r²SCAN against r²SCAN+rVV10": {"on_each_member's_sign": {"agree": 2, "disagree": 0, "too_close_to_tell": 3}, "on_each_pair's_order": {"agree": 5, "disagree": 0, "too_close_to_tell": 5}, "mean_difference": -0.0004, "mean_absolute_difference_as_percent_of_the_mean_size": 4.3, "mean_absolute_difference_in_changes_between_members_as_percent_of_their_mean_size": 7.1}, "PBEsol against r²SCAN+rVV10": {"on_each_member's_sign": {"agree": 2, "disagree": 0, "too_close_to_tell": 3}, "on_each_pair's_order": {"agree": 5, "disagree": 0, "too_close_to_tell": 5}, "mean_difference": -0.0022, "mean_absolute_difference_as_percent_of_the_mean_size": 7.9, "mean_absolute_difference_in_changes_between_members_as_percent_of_their_mean_size": 10.3}, "LDA against r²SCAN+rVV10": {"on_each_member's_sign": {"agree": 2, "disagree": 0, "too_close_to_tell": 3}, "on_each_pair's_order": {"agree": 5, "disagree": 0, "too_close_to_tell": 5}, "mean_difference": -0.0012, "mean_absolute_difference_as_percent_of_the_mean_size": 5.7, "mean_absolute_difference_in_changes_between_members_as_percent_of_their_mean_size": 5.8}, "HSE06 against r²SCAN+rVV10": {"on_each_member's_sign": {"agree": 2, "disagree": 0, "too_close_to_tell": 3}, "on_each_pair's_order": {"agree": 5, "disagree": 0, "too_close_to_tell": 5}, "mean_difference": -0.0006, "mean_absolute_difference_as_percent_of_the_mean_size": 7.9, "mean_absolute_difference_in_changes_between_members_as_percent_of_their_mean_size": 12.3}}}, {"quantity": "the barrier of the step through the defect, as the mean of its two directions, less the clean wall's, in eV", "methods_and_checks": ["Plane-wave PAW DFT at 0 K in the DFT code. The structures are r²SCAN+rVV10's, and the other methods are single points on those, scaled to their own lattices. These barriers are for a periodic cell, and none has been checked against a measurement. In AlN eight defects' effects on one changed by 100% of their mean size, on average, in a cell of twice the area."], "members": [{"member": "Al in place of Hf, with a charge of −1", "r²SCAN+rVV10": -0.039, "r²SCAN": -0.042, "PBEsol": -0.054, "LDA": -0.084, "HSE06": -0.06}, {"member": "La in place of Hf, with a charge of −1", "r²SCAN+rVV10": 0.021, "r²SCAN": 0.07, "PBEsol": 0.021, "LDA": -0.048, "HSE06": 0.07}, {"member": "Si in place of Hf, neutral", "note": "Band 2 has more humps than its images resolve, so a lower form or path may have been missed.", "r²SCAN+rVV10": -0.177, "r²SCAN": -0.194, "PBEsol": -0.201, "LDA": -0.235, "HSE06": -0.242}, {"member": "Y in place of Hf, with a charge of −1", "r²SCAN+rVV10": 0.11, "r²SCAN": 0.137, "PBEsol": 0.107, "LDA": 0.077, "HSE06": 0.14}, {"member": "Zr in place of Hf, neutral", "r²SCAN+rVV10": 0.004, "r²SCAN": 0.006, "PBEsol": 0.003, "LDA": 0.003, "HSE06": 0.001}], "agreement": {"margin": 0.02, "all methods": {"on_each_member's_sign": {"agree": 3, "disagree": 1, "too_close_to_tell": 1}, "on_each_pair's_order": {"agree": 9, "disagree": 1}}, "r²SCAN against r²SCAN+rVV10": {"on_each_member's_sign": {"agree": 4, "disagree": 0, "too_close_to_tell": 1}, "on_each_pair's_order": {"agree": 9, "disagree": 0, "too_close_to_tell": 1}, "mean_difference": 0.0116, "mean_absolute_difference_as_percent_of_the_mean_size": 27.9, "mean_absolute_difference_in_changes_between_members_as_percent_of_their_mean_size": 25.6}, "PBEsol against r²SCAN+rVV10": {"on_each_member's_sign": {"agree": 4, "disagree": 0, "too_close_to_tell": 1}, "on_each_pair's_order": {"agree": 9, "disagree": 0, "too_close_to_tell": 1}, "mean_difference": -0.0086, "mean_absolute_difference_as_percent_of_the_mean_size": 12.3, "mean_absolute_difference_in_changes_between_members_as_percent_of_their_mean_size": 9.8}, "LDA against r²SCAN+rVV10": {"on_each_member's_sign": {"agree": 3, "disagree": 1, "too_close_to_tell": 1}, "on_each_pair's_order": {"agree": 9, "disagree": 0, "too_close_to_tell": 1}, "mean_difference": -0.0412, "mean_absolute_difference_as_percent_of_the_mean_size": 58.7, "mean_absolute_difference_in_changes_between_members_as_percent_of_their_mean_size": 25.4}, "HSE06 against r²SCAN+rVV10": {"on_each_member's_sign": {"agree": 4, "disagree": 0, "too_close_to_tell": 1}, "on_each_pair's_order": {"agree": 9, "disagree": 0, "too_close_to_tell": 1}, "mean_difference": -0.002, "mean_absolute_difference_as_percent_of_the_mean_size": 47.9, "mean_absolute_difference_in_changes_between_members_as_percent_of_their_mean_size": 44.0}}}, {"quantity": "the highest climb to pass the defect, in the harder direction, less the clean wall's barrier, in eV", "methods_and_checks": ["Plane-wave PAW DFT at 0 K in the DFT code. The structures are r²SCAN+rVV10's, and the other methods are single points on those, scaled to their own lattices. These barriers are for a periodic cell, and none has been checked against a measurement. In AlN eight defects' effects on one changed by 100% of their mean size, on average, in a cell of twice the area."], "members": [{"member": "Al in place of Hf, with a charge of −1", "r²SCAN+rVV10": 0.224, "r²SCAN": 0.243, "PBEsol": 0.183, "LDA": 0.16, "HSE06": 0.249}, {"member": "La in place of Hf, with a charge of −1", "r²SCAN+rVV10": 0.237, "r²SCAN": 0.229, "PBEsol": 0.224, "LDA": 0.235, "HSE06": 0.223}, {"member": "Si in place of Hf, neutral", "note": "Band 2 has more humps than its images resolve, so a lower form or path may have been missed.", "r²SCAN+rVV10": 0.362, "r²SCAN": 0.37, "PBEsol": 0.31, "LDA": 0.286, "HSE06": 0.369}, {"member": "Y in place of Hf, with a charge of −1", "r²SCAN+rVV10": 0.143, "r²SCAN": 0.167, "PBEsol": 0.138, "LDA": 0.138, "HSE06": 0.166}, {"member": "Zr in place of Hf, neutral", "r²SCAN+rVV10": 0.011, "r²SCAN": 0.011, "PBEsol": 0.009, "LDA": 0.011, "HSE06": 0.007}], "agreement": {"margin": 0.02, "all methods": {"on_each_member's_sign": {"agree": 4, "disagree": 0, "too_close_to_tell": 1}, "on_each_pair's_order": {"agree": 9, "disagree": 1}}, "r²SCAN against r²SCAN+rVV10": {"on_each_member's_sign": {"agree": 4, "disagree": 0, "too_close_to_tell": 1}, "on_each_pair's_order": {"agree": 9, "disagree": 0, "too_close_to_tell": 1}, "mean_difference": 0.0086, "mean_absolute_difference_as_percent_of_the_mean_size": 6.0, "mean_absolute_difference_in_changes_between_members_as_percent_of_their_mean_size": 10.4}, "PBEsol against r²SCAN+rVV10": {"on_each_member's_sign": {"agree": 4, "disagree": 0, "too_close_to_tell": 1}, "on_each_pair's_order": {"agree": 9, "disagree": 0, "too_close_to_tell": 1}, "mean_difference": -0.0226, "mean_absolute_difference_as_percent_of_the_mean_size": 11.6, "mean_absolute_difference_in_changes_between_members_as_percent_of_their_mean_size": 17.1}, "LDA against r²SCAN+rVV10": {"on_each_member's_sign": {"agree": 4, "disagree": 0, "too_close_to_tell": 1}, "on_each_pair's_order": {"agree": 9, "disagree": 0, "too_close_to_tell": 1}, "mean_difference": -0.0294, "mean_absolute_difference_as_percent_of_the_mean_size": 15.0, "mean_absolute_difference_in_changes_between_members_as_percent_of_their_mean_size": 26.9}, "HSE06 against r²SCAN+rVV10": {"on_each_member's_sign": {"agree": 4, "disagree": 0, "too_close_to_tell": 1}, "on_each_pair's_order": {"agree": 9, "disagree": 0, "too_close_to_tell": 1}, "mean_difference": 0.0074, "mean_absolute_difference_as_percent_of_the_mean_size": 7.5, "mean_absolute_difference_in_changes_between_members_as_percent_of_their_mean_size": 13.2}}}]}